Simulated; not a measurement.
{"property": "local vibrational modes of a defect", "host": "Hf₀.₅Zr₀.₅O₂ in hafnia's polar orthorhombic form, with Hf and Zr in alternate (001) planes", "formula": "HfZrO4", "defect": "Sc on a site of Hf paired with an interstitial H", "symbol": "Sc_Hf–H_i", "charge": "0", "space_group_of_the_host": "Pc", "series": ["Local modes of an interstitial H paired with another defect, in Hf₀.₅Zr₀.₅O₂ in hafnia's polar orthorhombic form, with Hf and Zr in alternate (001) planes", "Local modes of Sc_Hf–H_i in Hf₀.₅Zr₀.₅O₂ in hafnia's polar orthorhombic form, with Hf and Zr in alternate (001) planes, by charge", "Local modes of Sc_Hf–H_i(0) across hosts"], "method": "Every value is calculated by DFT, and not measured, in the plane-wave PAW program VASP 6.6.1, and is in the meta-GGA r²SCAN unless it's under another method's name. The cell has 96 sites, on the lattice of r²SCAN in our DFT code, with one mean-value k-point, a cutoff of 500 eV and the PAW files H_GW, Hf_sv_GW, O_GW_new, Sc_sv_GW and Zr_sv_GW. Each run began with a rough one in PBEsol. The form and spin that it starts from were the lowest at this charge in HSE06, in a search of many sites, shapes and spins in our DFT code, on an earlier build, in which this charge is stable for some Fermi levels. That leaves out states whose carrier spreads into the host's bands. Such a search misses a lower form in about 4% of cases. r²SCAN relaxed that start, and moved the light atom (H#1) by ±0.02 Å along three axes. The other force constants began as the perfect supercell's in r²SCAN, with guessed springs for new bonds. Those that a local mode needs were then calculated, by further moves along it, until at least 95% of it lay along calculated moves. That analysis is by our own code. To compare methods, the screened hybrid HSE06 and the GGAs PBEsol and RPBE were each set to relax the defect in that cell, and to move it there along the highest of those modes, up to three (only the highest of a degenerate set), allowing for a small change in their shape. All keep that one lattice. Each method's own would change its values. A stretch's anharmonic levels solve Schrödinger's equation on r²SCAN's curve along that mode alone. That leaves out its coupling to bends, rotation and the neighbours' own motion, which matters most for H between two atoms or in a strong hydrogen bond. There is no dispersion term, spin–orbit coupling, temperature or zero-point expansion of the lattice.", "lab_check": "For modes of H, r²SCAN passed a check against 43 measured lines, mostly stretches, in Si, Ge, III–V and II–VI compounds and oxides. Taking the anharmonic fundamental where one is given, it was 3.3% off on average and 12% at worst, and its changes between defects in one host were 15% off, with the right sign in all 61 that were over 3%. Ten of those stretches have only a harmonic value, which was 5% too high on average. With the same anharmonic shifts, HSE06 was about 4% off (mostly too high), PBEsol 6% (mostly too low) and RPBE 3%. Over both H and heavier atoms, 45 isotope shifts were 4.6% off. Most of the measured lines were read in abstracts, reviews and tables, and no mode in a gap of the host's bands was among them.", "known_error": "In 95 defects in oxides, nitrides and other crystals with wide gaps, a cell of about twice this size changed local modes by 0.5% on average and 2.6% at most, but for one that relaxed otherwise. A 2×2×2 k-mesh changed those of about 120 defects by 0.2% on average and 3% at most. Harder PAW files at 950 eV changed 115 defects' modes by 0.5% on average and 7% at most. Moving every atom changed three defects' by at most 0.2%. A mode near a band's edge can count as local in one cell and not in another, and one can be missed if it's weakly localised, above all in a gap, or if it lies mostly on a displaced neighbour. Under 1,000 cm⁻¹ HSE06's values, which come from its forces, are now and then rough. ", "definitions": "A local mode here lies outside the perfect crystal's phonon bands (over 1% above their top, or in a gap and 2.5% clear of them), and has at least 30% of its kinetic energy on the light atoms and their neighbours. The defect's other atoms may have modes of their own, which are given apart, and only where they were calculated and lie over 2% above the bands. The point group is that of the atoms within about 3 Å of the defect, to 0.05 Å. Modes that it makes degenerate are given as one, at their mean, since the cell's shape and its k-points can split them, and can lower the point group too. Wavenumbers are harmonic unless they're called anharmonic, and are for each element's commonest isotope. Whether a mode shows in infrared absorption or Raman scattering isn't calculated. A light atom's force constants and own wavenumbers are with every other atom held, along its three principal axes, and aren't lines of a spectrum. Its quartiles are those of the wavenumbers among which its kinetic energy along that axis is shared once all atoms move. Inside the host's bands these are rough, since they rest mostly on the perfect crystal's force constants, and are no sharp lines. A small v is a vacancy.", "structure_in_r²SCAN": {"shape": "One H lies between the sites, with 1 O at 0.97 Å. One Sc lies on a 7-fold site of Hf, with 7 O at 2.09 to 2.26 Å and 1 H at 2.37 Å. Those two atoms are 2.37 Å apart.", "point_group": "C1", "atoms_Å": {"H#1": "0.000 0.000 0.000", "O#2": "-0.770 -0.474 -0.353", "Sc#3": "0.095 -2.344 0.328", "Zr#4": "-0.279 0.561 -2.372", "O#5": "1.065 1.473 -0.991"}, "largest_force_left_eV/Å": 0.01}, "electrons_in_r²SCAN": {"net_spin_μB": 0, "least_gap_within_one_spin_at_the_k_point_eV": 4.65, "energies_of_other_net_spins_above_it_unrelaxed_eV": {"2 μB": 4.66}}, "top_of_the_host's_phonon_bands_in_r²SCAN": "784 cm⁻¹, from the force constants of a perfect cell of 144 sites. Those lack the long-range field of the longest longitudinal optical waves, which may lie higher, or in a gap. Without that field a gap among the optical bands can also close, and a mode in it then isn't listed.", "local_modes": [{"r²SCAN_wavenumber_cm⁻¹": 3618, "degeneracy": 1, "lies": "362% above the host's phonon bands", "motion": "It mainly stretches O#2–H#1.", "shares_of_its_kinetic_energy": {"H#1": 0.94, "O#2": 0.06}, "moves_for_a_longest_of_1": {"H#1": "0.79 0.49 0.38", "O#2": "-0.05 -0.03 -0.02"}, "changes_of_bonds_with_those_moves": {"H#1–O#2": 1.06, "H#1–Sc#3": 0.4, "H#1–Zr#4": 0.34}, "isotopes_in_r²SCAN": [{"change": "D in place of H at H#1", "wavenumber_cm⁻¹": 2630, "shift_cm⁻¹": -987.8, "ratio_of_H's_to_D's": 1.376}, {"change": "¹⁸O in place of ¹⁶O at O#2", "wavenumber_cm⁻¹": 3607, "shift_cm⁻¹": -11.2}], "anharmonic_in_r²SCAN": {"fundamental_cm⁻¹": 3444, "change_from_the_harmonic_%": -4.8, "first_overtone_cm⁻¹": 6709, "fundamental_with_D_cm⁻¹": 2539, "ratio_of_H's_to_D's": 1.356, "change_in_O#2–H#1_in_Å_and_energy_in_eV": ["-0.252 2.916", "-0.126 0.499", "0.000 0.000", "0.126 0.273", "0.252 0.836", "0.378 1.462", "0.505 2.048"]}, "by_method_cm⁻¹": {"r²SCAN": 3618, "HSE06": 3691, "PBEsol": 3424, "RPBE": 3530}, "methods'_range_as_%_of_their_mean": 7.5}, {"r²SCAN_wavenumber_cm⁻¹": 891, "degeneracy": 1, "lies": "14% above the host's phonon bands", "motion": "H#1 moves across its bond to O#2: a bend, or wag.", "shares_of_its_kinetic_energy": {"H#1": 0.89, "O#2": 0.04}, "moves_for_a_longest_of_1": {"H#1": "-0.20 0.78 -0.59", "O#2": "0.01 -0.05 0.02"}, "changes_of_bonds_with_those_moves": {"H#1–Sc#3": 0.87, "H#1–Zr#4": -0.78}, "isotopes_in_r²SCAN": [{"change": "D in place of H at H#1", "no_value": "It then mixes with other modes, or no longer counts as local."}, {"change": "¹⁸O in place of ¹⁶O at O#2", "wavenumber_cm⁻¹": 889, "shift_cm⁻¹": -1.8}], "by_method_cm⁻¹": {"r²SCAN": 891, "HSE06": 914, "PBEsol": 859, "RPBE": 863}, "methods'_range_as_%_of_their_mean": 6.2}, {"r²SCAN_wavenumber_cm⁻¹": 799, "degeneracy": 1, "lies": "2% above the host's phonon bands, but so near them that the longest longitudinal optical waves, which the cell lacks, may reach it", "motion": "H#1 moves across its bond to O#2: a bend, or wag.", "shares_of_its_kinetic_energy": {"H#1": 0.7, "O#2": 0.07}, "moves_for_a_longest_of_1": {"H#1": "-0.57 0.37 0.74", "O#2": "0.06 -0.04 -0.04"}, "changes_of_bonds_with_those_moves": {"H#1–Sc#3": 0.29, "H#1–Zr#4": 0.57}, "isotopes_in_r²SCAN": [{"change": "D in place of H at H#1", "no_value": "It then mixes with other modes, or no longer counts as local."}, {"change": "¹⁸O in place of ¹⁶O at O#2", "wavenumber_cm⁻¹": 796, "shift_cm⁻¹": -2.9}], "by_method_cm⁻¹": {"r²SCAN": 799, "HSE06": 812, "PBEsol": 773, "RPBE": 783}, "methods'_range_as_%_of_their_mean": 4.9}], "light_atoms_in_r²SCAN": [{"atom": "H#1", "neighbours_Å": {"O#2": 0.971, "Sc#3": 2.369, "Zr#4": 2.453}, "nearest_N_O_or_F_that_it_faces": "O#5, at 2.07 Å from it and 2.75 Å from O#2, with an angle of 126° at the H", "principal_axes": [{"axis": "-0.79 -0.49 -0.38", "force_constant_eV/Å²": 45.8, "own_wavenumber_cm⁻¹": 3517, "quartiles_cm⁻¹": [3620, 3620, 3620]}, {"axis": "0.18 -0.76 0.62", "force_constant_eV/Å²": 2.75, "own_wavenumber_cm⁻¹": 861, "quartiles_cm⁻¹": [890, 890, 890]}, {"axis": "-0.59 0.42 0.69", "force_constant_eV/Å²": 2.09, "own_wavenumber_cm⁻¹": 751, "quartiles_cm⁻¹": [780, 800, 800]}], "harmonic_zero_point_energy_saved_by_D_meV": 91}], "bonds_by_method_Å": {"H#1–O#2": {"r²SCAN": 0.971, "HSE06": 0.968, "PBEsol": 0.988, "RPBE": 0.977}, "H#1···O#5": {"r²SCAN": 2.07, "HSE06": 2.068, "PBEsol": 2.032, "RPBE": 2.045}}, "host_crystal": {"primitive_cell_Å": ["0.0000 5.0511 0.0000", "-0.0077 0.0000 5.0781", "5.2654 0.0000 -0.0080"], "supercell_matrices": {"96 sites": [[0, 0, 2], [1, 2, 0], [-2, 0, 1]]}}, "run_times": ["r²SCAN relaxation, force constants and local modes, in VASP, in the small cell (97 atoms): 3,949 s on 16 vCPUs (AMD EPYC).", "HSE06 relaxation and displacements, in VASP, in the small cell (97 atoms): 7,061 s on 32 vCPUs (AMD EPYC).", "PBEsol relaxation and displacements, in VASP, in the small cell (97 atoms): 1,065 s on 16 vCPUs (AMD EPYC).", "RPBE relaxation and displacements, in VASP, in the small cell (97 atoms): 1,105 s on 16 vCPUs (AMD EPYC).", "r²SCAN single point at another spin, in VASP, in the small cell (97 atoms): 359 s on 16 vCPUs (AMD EPYC)."]}